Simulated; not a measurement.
{"series": "Diffusion of Hf along interfaces of Mo (bcc)", "what_changes": "the liner or cap", "about": "These values are gathered from the members' own records, and the series may have further members that aren't given here. A pair of members is compared in the methods that have both. The methods disagree on it if two put it in opposite orders, each by more than any stated margin, and it's otherwise too close to tell if one is within that margin. Signs are counted likewise. A percentage is null where the mean size is within the margin. Agreement between methods doesn't show that they're right.", "quantities": [{"quantity": "activation energy in the easiest direction, in eV", "methods_and_checks": ["r²SCAN forms and saddles in the DFT code, from a learned potential's search, with the other methods as single points on those structures, scaled to their own lattices. They're at 0 K, with one defect in a small periodic cell. Each activation energy counts from the lowest state in its own cell, so an interface that binds the mover can have a higher one than the crystal and still carry more. H, B, C, N and O were made to travel only as interstitials. Guests weren't tried inside the liner or cap. This sort missed its lab check, of activation energies along wires' interfaces. Differences between liners or caps were off by 0.39 eV, or 128% of their measured size. Real liners and caps are often amorphous, and ours are crystals."], "members": [{"member": "coincidence interface of Mo(001) with TiN(001)", "r²SCAN": 3.09, "PBEsol": 3.01, "RPBE": 2.9}, {"member": "coincidence interface of Mo(110) with Ti-terminated TiN(111)", "r²SCAN": 4.27, "PBEsol": 4.19, "RPBE": 3.87}, {"member": "coincidence interface of Mo(110) with β-Si3N4(0001)", "r²SCAN": 4.31, "PBEsol": 4.65, "RPBE": 3.99}], "agreement": {"margin": 0.05, "all methods": {"on_each_member's_sign": {"agree": 3, "disagree": 0}, "on_each_pair's_order": {"agree": 2, "disagree": 0, "too_close_to_tell": 1}}, "PBEsol against r²SCAN": {"on_each_member's_sign": {"agree": 3, "disagree": 0}, "on_each_pair's_order": {"agree": 2, "disagree": 0, "too_close_to_tell": 1}, "mean_difference": 0.06, "mean_absolute_difference_as_percent_of_the_mean_size": 4.3, "mean_absolute_difference_in_changes_between_members_as_percent_of_their_mean_size": 34.4}, "RPBE against r²SCAN": {"on_each_member's_sign": {"agree": 3, "disagree": 0}, "on_each_pair's_order": {"agree": 2, "disagree": 0, "too_close_to_tell": 1}, "mean_difference": -0.303, "mean_absolute_difference_as_percent_of_the_mean_size": 7.8, "mean_absolute_difference_in_changes_between_members_as_percent_of_their_mean_size": 17.2}}}, {"quantity": "segregation energy of the lowest state, in eV (negative where it's bound)", "methods_and_checks": ["r²SCAN forms and saddles in the DFT code, from a learned potential's search, with the other methods as single points on those structures, scaled to their own lattices. They're at 0 K, with one defect in a small periodic cell. Each activation energy counts from the lowest state in its own cell, so an interface that binds the mover can have a higher one than the crystal and still carry more. H, B, C, N and O were made to travel only as interstitials. Guests weren't tried inside the liner or cap. This sort missed its lab check, of activation energies along wires' interfaces. Differences between liners or caps were off by 0.39 eV, or 128% of their measured size. Real liners and caps are often amorphous, and ours are crystals."], "members": [{"member": "coincidence interface of Mo(001) with TiN(001)", "r²SCAN": -1.22, "PBEsol": -1.2, "RPBE": -1.18}, {"member": "coincidence interface of Mo(110) with Ti-terminated TiN(111)", "r²SCAN": 0.16, "PBEsol": 0.14, "RPBE": 0.16}, {"member": "coincidence interface of Mo(110) with β-Si3N4(0001)", "r²SCAN": -1.29, "PBEsol": -1.27, "RPBE": -1.2}], "agreement": {"margin": 0.05, "all methods": {"on_each_member's_sign": {"agree": 3, "disagree": 0}, "on_each_pair's_order": {"agree": 2, "disagree": 0, "too_close_to_tell": 1}}, "PBEsol against r²SCAN": {"on_each_member's_sign": {"agree": 3, "disagree": 0}, "on_each_pair's_order": {"agree": 3, "disagree": 0}, "mean_difference": 0.00667, "mean_absolute_difference_as_percent_of_the_mean_size": 2.2, "mean_absolute_difference_in_changes_between_members_as_percent_of_their_mean_size": 2.8}, "RPBE against r²SCAN": {"on_each_member's_sign": {"agree": 3, "disagree": 0}, "on_each_pair's_order": {"agree": 2, "disagree": 0, "too_close_to_tell": 1}, "mean_difference": 0.0433, "mean_absolute_difference_as_percent_of_the_mean_size": 4.9, "mean_absolute_difference_in_changes_between_members_as_percent_of_their_mean_size": 6.2}}}, {"quantity": "activation energy in the easiest direction less the perfect crystal's, in eV", "methods_and_checks": ["r²SCAN forms and saddles in the DFT code, from a learned potential's search, with the other methods as single points on those structures, scaled to their own lattices. They're at 0 K, with one defect in a small periodic cell. Each activation energy counts from the lowest state in its own cell, so an interface that binds the mover can have a higher one than the crystal and still carry more. H, B, C, N and O were made to travel only as interstitials. Guests weren't tried inside the liner or cap. This sort missed its lab check, of activation energies along wires' interfaces. Differences between liners or caps were off by 0.39 eV, or 128% of their measured size. Real liners and caps are often amorphous, and ours are crystals."], "members": [{"member": "coincidence interface of Mo(001) with TiN(001)", "r²SCAN": -1.3, "PBEsol": -1.21, "RPBE": -1.03}, {"member": "coincidence interface of Mo(110) with Ti-terminated TiN(111)", "r²SCAN": -0.12, "PBEsol": -0.04, "RPBE": -0.07}, {"member": "coincidence interface of Mo(110) with β-Si3N4(0001)", "r²SCAN": -0.09, "PBEsol": 0.42, "RPBE": 0.06}], "agreement": {"margin": 0.05, "all methods": {"on_each_member's_sign": {"agree": 1, "disagree": 1, "too_close_to_tell": 1}, "on_each_pair's_order": {"agree": 2, "disagree": 0, "too_close_to_tell": 1}}, "PBEsol against r²SCAN": {"on_each_member's_sign": {"agree": 1, "disagree": 1, "too_close_to_tell": 1}, "on_each_pair's_order": {"agree": 2, "disagree": 0, "too_close_to_tell": 1}, "mean_difference": 0.227, "mean_absolute_difference_as_percent_of_the_mean_size": 45.0, "mean_absolute_difference_in_changes_between_members_as_percent_of_their_mean_size": 35.5}, "RPBE against r²SCAN": {"on_each_member's_sign": {"agree": 2, "disagree": 1}, "on_each_pair's_order": {"agree": 2, "disagree": 0, "too_close_to_tell": 1}, "mean_difference": 0.157, "mean_absolute_difference_as_percent_of_the_mean_size": 31.1, "mean_absolute_difference_in_changes_between_members_as_percent_of_their_mean_size": 18.2}}}, {"quantity": "activation energy of that mover's dilute flux in the easiest direction less the perfect crystal's, in eV (with the segregation energy counted)", "methods_and_checks": ["r²SCAN forms and saddles in the DFT code, from a learned potential's search, with the other methods as single points on those structures, scaled to their own lattices. They're at 0 K, with one defect in a small periodic cell. Each activation energy counts from the lowest state in its own cell, so an interface that binds the mover can have a higher one than the crystal and still carry more. H, B, C, N and O were made to travel only as interstitials. Guests weren't tried inside the liner or cap. This sort missed its lab check, of activation energies along wires' interfaces. Differences between liners or caps were off by 0.39 eV, or 128% of their measured size. Real liners and caps are often amorphous, and ours are crystals."], "members": [{"member": "coincidence interface of Mo(001) with TiN(001)", "r²SCAN": -2.53, "PBEsol": -2.42, "RPBE": -2.22}, {"member": "coincidence interface of Mo(110) with Ti-terminated TiN(111)", "r²SCAN": 0.04, "PBEsol": 0.1, "RPBE": 0.09}, {"member": "coincidence interface of Mo(110) with β-Si3N4(0001)", "r²SCAN": -1.37, "PBEsol": -0.85, "RPBE": -1.14}], "agreement": {"margin": 0.05, "all methods": {"on_each_member's_sign": {"agree": 2, "disagree": 0, "too_close_to_tell": 1}, "on_each_pair's_order": {"agree": 3, "disagree": 0}}, "PBEsol against r²SCAN": {"on_each_member's_sign": {"agree": 2, "disagree": 0, "too_close_to_tell": 1}, "on_each_pair's_order": {"agree": 3, "disagree": 0}, "mean_difference": 0.23, "mean_absolute_difference_as_percent_of_the_mean_size": 17.5, "mean_absolute_difference_in_changes_between_members_as_percent_of_their_mean_size": 17.9}, "RPBE against r²SCAN": {"on_each_member's_sign": {"agree": 2, "disagree": 0, "too_close_to_tell": 1}, "on_each_pair's_order": {"agree": 3, "disagree": 0}, "mean_difference": 0.197, "mean_absolute_difference_as_percent_of_the_mean_size": 15.0, "mean_absolute_difference_in_changes_between_members_as_percent_of_their_mean_size": 10.1}}}]}